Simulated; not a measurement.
{"series": "Core-level shifts of the host's atoms around a guest on a site of O next to Ti on a site of Hf in Hf₀.₅Zr₀.₅O₂ in hafnia's polar orthorhombic form, with Hf and Zr in alternate (001) planes", "what_changes": "the guest and the charge, and with them at times the shape or the kind of site", "about": "These values are gathered from the members' own records, and the series may have further members that aren't given here. A pair of members is compared in the methods that have both. The methods disagree on it if two put it in opposite orders, each by more than any stated margin, and it's otherwise too close to tell if one is within that margin. Signs are counted likewise. A percentage is null where the mean size is within the margin. Agreement between methods doesn't show that they're right.", "quantities": [{"quantity": "the O 1s shift of any O that is bonded to H, or else of the defect's own O, or else of the one whose bonds it changes most, or if our count of bonds finds none, of the one within 5.5 Å that has the largest initial-state shift, against its own site in the perfect crystal (or, if it's on none, the mean of the sites), in eV", "methods_and_checks": ["Each is a ΔSCF shift in VASP, with a whole core hole, on r²SCAN's structure in a cell of 144 sites, and is positive for a higher binding energy. A small v is a vacancy. This method missed its lab check: r²SCAN's shifts of hosts' atoms were a mean 56% off those measured for the same bonds at surfaces, at interfaces and in films, mostly too large at charged defects and too small at neutral ones, and its shifts of guests were 89% off. That of Si–H in silicon had the wrong sign, and no metal's line was checked."], "members": [{"member": "C_O–Ti_Hf(+2)", "note": "The O is on or near a site of its own, 1.5 Å from the nearest part of the defect, and has 1 C at 1.46 Å, 1 Ti at 2.03 Å, 1 Zr at 2.35 Å and 1 Hf at 2.64 Å. The empty site of O is of kind 3 of 4, which has 2 Hf at 2.04 to 2.13 Å and 1 Zr at 2.17 Å in the perfect crystal.", "r²SCAN": 1.76, "HSE06": 1.81, "PBEsol": 1.72}, {"member": "N_O–Ti_Hf(+1)", "note": "The O is on or near a site of its own, 1.5 Å from the nearest part of the defect, and has 1 N at 1.51 Å, 1 Ti at 1.92 Å and 1 Zr at 2.24 Å. The site of O that holds N is of kind 3 of 4, which has 2 Hf at 2.04 to 2.14 Å and 1 Zr at 2.17 Å in the perfect crystal.", "r²SCAN": 1.98, "HSE06": 2.01, "PBEsol": 1.95}, {"member": "N_O–Ti_Hf(+3)", "note": "The O is on or near a site of its own, 1.5 Å from the nearest part of the defect, and has 1 N at 1.45 Å, 1 Ti at 1.99 Å, 1 Zr at 2.42 Å and 1 Hf at 2.77 Å. The empty site of O is of kind 3 of 4, which has 2 Hf at 2.04 to 2.13 Å and 1 Zr at 2.17 Å in the perfect crystal.", "r²SCAN": 2.85, "HSE06": 2.94, "PBEsol": 2.75}], "agreement": {"margin": 0.1, "all methods": {"on_each_member's_sign": {"agree": 3, "disagree": 0}, "on_each_pair's_order": {"agree": 3, "disagree": 0}}, "HSE06 against r²SCAN": {"on_each_member's_sign": {"agree": 3, "disagree": 0}, "on_each_pair's_order": {"agree": 3, "disagree": 0}, "mean_difference": 0.0567, "mean_absolute_difference_as_percent_of_the_mean_size": 2.6, "mean_absolute_difference_in_changes_between_members_as_percent_of_their_mean_size": 5.5}, "PBEsol against r²SCAN": {"on_each_member's_sign": {"agree": 3, "disagree": 0}, "on_each_pair's_order": {"agree": 3, "disagree": 0}, "mean_difference": -0.0567, "mean_absolute_difference_as_percent_of_the_mean_size": 2.6, "mean_absolute_difference_in_changes_between_members_as_percent_of_their_mean_size": 6.4}}}, {"quantity": "the Hf 4f shift of the defect's own Hf, or else of the one whose bonds it changes most, or if our count of bonds finds none, of the one within 5.5 Å that has the largest initial-state shift, against its own site in the perfect crystal (or, if it's on none, the mean of the sites), in eV", "methods_and_checks": ["Each is a ΔSCF shift in VASP, with a whole core hole, on r²SCAN's structure in a cell of 144 sites, and is positive for a higher binding energy. A small v is a vacancy. This method missed its lab check: r²SCAN's shifts of hosts' atoms were a mean 56% off those measured for the same bonds at surfaces, at interfaces and in films, mostly too large at charged defects and too small at neutral ones, and its shifts of guests were 89% off. That of Si–H in silicon had the wrong sign, and no metal's line was checked. In our tests on a few gas molecules, this PAW file for Hf, with its frozen core, made Hf 4f shifts from the HfO₂ molecule's line about 0.3 eV (19%) larger than all-electron ΔSCF's in PySCF."], "members": [{"member": "F_O–Ti_Hf(+1)", "note": "The Hf is on or near a site of its own, 2.1 Å from the nearest part of the defect, and has 6 O at 2.09 to 2.21 Å and 1 F at 2.11 Å. The site of O that holds F is of kind 3 of 4, which has 2 Hf at 2.04 to 2.13 Å and 1 Zr at 2.17 Å in the perfect crystal.", "r²SCAN": 0.39, "HSE06": 0.41, "PBEsol": 0.37}, {"member": "N_O–Ti_Hf(-1)", "note": "The Hf is on or near a site of its own, 2.2 Å from the nearest part of the defect, and has 6 O at 2.08 to 2.27 Å and 1 N at 2.23 Å. The site of O that holds N is of kind 1 of 4, which has 2 Hf at 2.12 to 2.24 Å and 2 Zr at 2.15 to 2.26 Å in the perfect crystal.", "r²SCAN": -0.44, "HSE06": -0.46, "PBEsol": -0.41}], "agreement": {"margin": 0.1, "all methods": {"on_each_member's_sign": {"agree": 2, "disagree": 0}, "on_each_pair's_order": {"agree": 1, "disagree": 0}}, "HSE06 against r²SCAN": {"on_each_member's_sign": {"agree": 2, "disagree": 0}, "on_each_pair's_order": {"agree": 1, "disagree": 0}, "mean_difference": 0.0, "mean_absolute_difference_as_percent_of_the_mean_size": 4.8, "mean_absolute_difference_in_changes_between_members_as_percent_of_their_mean_size": 4.8}, "PBEsol against r²SCAN": {"on_each_member's_sign": {"agree": 2, "disagree": 0}, "on_each_pair's_order": {"agree": 1, "disagree": 0}, "mean_difference": 0.005, "mean_absolute_difference_as_percent_of_the_mean_size": 6.0, "mean_absolute_difference_in_changes_between_members_as_percent_of_their_mean_size": 6.0}}}]}